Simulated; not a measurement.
{"formula": "FrTl4Cl5", "space_group": "Immm", "property": "lattice thermal conductivity", "of": {"temperature_K": 300}, "method": {"name": "harmonic phonons by finite displacements in r²SCAN+rVV10", "program": "Our DFT code for the forces and phonopy 4.13 for the interpolation, with our own scripts for the force constants and sums", "known_error": "In our tests of r²SCAN, 11 of 136 crystals with a measured structure had an imaginary mode, and in 7 crystals whose lowest mode was at 20i to 73i cm⁻¹, VASP's lay within 9 cm⁻¹ of it."}, "notes": ["Wavevectors q are in the reciprocal axes of the conventional cell.", "The vibrations are calculated without spin–orbit coupling, which can shift them with such heavy atoms.", "The remaining notes are on the crystal's structure and ground state.", "Nearly all the compounds of Fr from which the hull is built are copies of like elements' compounds, so a missing competing phase is likelier than usual.", "Without spin–orbit coupling, the gap in r²SCAN+rVV10 of a halide of Tl or Pb is typically about 10% too narrow.", "With spin–orbit coupling a gap in r²SCAN+rVV10 is usually too narrow, so it needn't be nearer the real one than the gap without."], "caution": "Some of these results are doubtful; see the notes after them.", "structure": {"cell": {"a": 4.566, "b": 6.54, "c": 23.036}, "sites": [["Fr", "2a", 0, 0, 0], ["Tl", "4i", 0, 0, 0.207], ["Tl", "4i", 0, 0, 0.3984], ["Cl", "2d", 0.5, 0, 0.5], ["Cl", "4j", 0.5, 0, 0.1146], ["Cl", "4j", 0.5, 0, 0.3061]], "relaxed_in": "r²SCAN+rVV10", "starting_structure": "a guess, made by putting other elements into another crystal's structure, with its cell estimated from like compounds, by learned potentials and a fit to DFT's volumes"}, "values": {"conductivity_W_per_m_K": null}, "ground_state": {"method": "r²SCAN+rVV10", "program": "our DFT code", "energy_above_hull_meV_per_atom": 52, "magnetic_order": "none"}, "notes_on_the_results": {"notes": ["No conductivity was calculated, since the Boltzmann equation needs every phonon to be real.", "There are imaginary modes at 3 of the 5 wavevectors that were calculated. The lowest calculated mode is 28i cm⁻¹ at the zone-boundary point q = (0, 0, 1). It has 72% of its kinetic energy on Cl and 20% on Tl, and moves the atoms mostly along b. Cl moves furthest. So the crystal would distort at 0 K, unless zero-point motion prevents it. Heat can make such a structure stable, which harmonic phonons can't show."]}, "run_times": {"this_property": ["Our DFT code, r²SCAN+rVV10 single point (10 atoms, 72 k-points): 2.6 min on 4 vCPUs (Intel Xeon).", "Our DFT code, r²SCAN+rVV10 single point, 48 runs: from 76 s (10 atoms, 72 k-points) to 12 min (20 atoms, 36 k-points) on 16 vCPUs, summing to 2.7 h.", "Our DFT code, r²SCAN DFPT permittivity and Born charges with their ground state (10 atoms, 25 k-points, 36-point k-mesh for the field's response in a reduced basis, 256-point k-mesh for the sum of the electric susceptibility): 94 s on 16 vCPUs (Intel Xeon).", "phonopy, phonon spectrum and thermal properties from given force constants (10 atoms): 2 s on 4 vCPUs (AMD EPYC).", "phonopy, phonon density of states from given force constants (10 atoms): 1 s on 4 vCPUs (AMD EPYC).", "Together these used 44 vCPU-hours."]}}